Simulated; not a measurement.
{"formula": "Ca4Pt7Ge6", "space_group": "Im-3m", "property": "plasma frequency and Fermi velocity", "method": {"name": "r²SCAN", "program": "The DFT code and BoltzTraP2 26.3.1", "known_error": "In our tests on 28 metals, its plasma frequencies missed the measured ones by 13% in the median and were mostly too high, most of all in the magnets Fe and FeSn, at 1.7 and 2.6 times the measured."}, "notes": ["BoltzTraP2 interpolated the bands from 1240 irreducible k-points. The sums over the Fermi surface are at 300 K, without spin–orbit coupling. The plasma frequency is Drude's, unscreened. All electrons are taken to have one mean free path λ, which isn't calculated. Correlations that make electrons heavier are left out."], "values": {"plasma_frequency_eV": 2.8, "rms_fermi_velocity_1e5_m_per_s": 3.48, "resistivity_times_mean_free_path_1e-16_ohm_m2": 25.1}, "structure": {"cell": {"a": 8.48}, "sites": [["Ca", "8c", 0.25, 0.25, 0.25], ["Pt", "2a", 0, 0, 0], ["Pt", "12d", 0.25, 0, 0.5], ["Ge", "12e", 0.3232, 0, 0]], "relaxed_in": "r²SCAN", "starting_structure": "a guess, made by putting other elements into another crystal's structure, and relaxing or resizing it with learned potentials"}, "ground_state": {"method": "r²SCAN", "program": "dft", "energy_above_hull_meV_per_atom": 0, "magnetic_order": "none"}, "notes_on_the_results": {"notes": ["On their own k-mesh, these sums have 0.44 states per eV and atom at the Fermi level."]}, "run_times": {"this_property": ["r²SCAN single point with band energies (17 atoms, 6×6×6 k-mesh, bands at 20 k-points): 35 s on 4 vCPUs (Intel Xeon).", "r²SCAN single point with band energies, 11 runs (17 atoms, 6×6×6 k-mesh): from 13 s (bands at 35 k-points) to 74 s (bands at 620 k-points) on 16 vCPUs, summing to 6.1 min.", "BoltzTraP2, band interpolation and Boltzmann transport, 6 runs (17 atoms, 5 bands): from 3 s (35 irreducible k-points) to 20 s (1,240 irreducible k-points) on 4 vCPUs (Intel Xeon), summing to 42 s.", "Together these used 1.7 vCPU-hours."]}}